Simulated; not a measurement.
{"formula": "Ra2CeAg5S6", "space_group": "C2/m", "property": "band gap", "method": {"name": "HSE06, without phonons or spin–orbit coupling", "program": "dft", "known_error": "We have no test on such magnets, and in our tests on 44 magnetic insulators of 3d metals HSE06 missed the measured gap by 0.7 eV on average."}, "notes": ["Whether the gap is direct is judged in the zone of the magnetic cell, which is twice as large as the crystal's primitive cell and folds its bands.", "Spin–orbit coupling, which is left out, splits a partly filled f shell, and may change this gap markedly.", "The remaining notes are on the crystal's structure and ground state.", "Nearly all the compounds of Ra from which the hull is built are copies of like elements' compounds, so a missing competing phase is likelier than usual.", "r²SCAN leaves the 4f electron of trivalent Ce at the Fermi level, which can make an insulator a metal. A partly filled 4f shell has several states in r²SCAN, and a calculation can end in one that is up to 0.1 eV per atom above the lowest.", "r²SCAN can choose the wrong magnetic order, or give one to a crystal that really has none."], "caution": "The crystal's structure or ground state is in some doubt; see the notes after the results.", "structure": {"cell": {"a": 14.181, "b": 4.32, "c": 11.234, "beta": 93.86}, "sites": [["Ag", "2a", 0, 0, 0], ["Ag", "4i", 0.0227, 0, 0.2532], ["Ag", "4i", 0.3621, 0, 0.0375], ["Ra", "4i", 0.2496, 0, 0.7125], ["Ce", "2d", 0, 0.5, 0.5], ["S", "4i", 0.1285, 0, 0.4496], ["S", "4i", 0.1582, 0, 0.0917], ["S", "4i", 0.4208, 0, 0.2582]], "relaxed_in": "r²SCAN", "starting_structure": "a guess, made by putting other elements into another crystal's structure, with its cell estimated from like compounds, by learned potentials and a fit to DFT's volumes"}, "values": {"band_gap_eV": 2.37, "gap_type": "direct", "least_direct_gap_eV": 2.37, "band_gap_with_spin_orbit_eV": null}, "ground_state": {"method": "r²SCAN", "program": "dft", "energy_above_hull_meV_per_atom": 0, "band_gap_eV": 0.92, "band_gap_with_spin_orbit_eV": 0.89, "magnetic_order": "antiferromagnetic", "kind_of_order_is_decided_in_this_method": false}, "notes_on_the_results": {"notes": ["HSE06 with spin–orbit coupling isn't set up here for magnets. The change that the coupling makes in r²SCAN would leave a gap of 2.34 eV, but what it does to this partly filled shell there needn't hold in HSE06.", "The remaining notes are on the crystal's structure and ground state.", "The magnetic order is undecided, since the lowest states are too close to rank with confidence."]}, "run_times": {"this_property": ["HSE06 single point with band energies (28 atoms, 8 k-points, bands at 3 k-points, spin-polarised): 17 min on 32 vCPUs (Intel Xeon)."]}}